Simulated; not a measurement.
{"formula": "Ba2Ca2P2Se", "space_group": "I4/mmm", "property": "Seebeck coefficient against doping and temperature", "of": {"carriers": "holes"}, "method": {"name": "Boltzmann equation at a constant relaxation time, on HSE06's bands with spin–orbit coupling, as our own script fitted them to its levels and r²SCAN's", "program": "The DFT code and BoltzTraP2 26.3.1", "known_error": "In our tests on 16 doped crystals with gaps under 1 eV in r²SCAN, it missed 66 measured coefficients by 20 μV/K in the median, and nine in ten by under 70. Our checks add no k-points between the lines that a note describes, so a value can occasionally be off by several times what they show, above all where many bands cross near an edge, as in a supercell."}, "notes": ["Each mass is that of one parabolic band with as many holes and the same conductivity or Seebeck coefficient. Those are of the holes alone, and count the undoped crystal's own among them.", "The values without an axis are for grains of all orientations side by side.", "While one sign of carrier conducts, the coefficient depends on how the relaxation time changes with energy, and not on its length. The second set of values has scattering in proportion to the density of states, which in doped crystals missed measurements by more, nearly always falling short, and sometimes had the wrong sign.", "The highest power factor is sought among the dopings of 10¹⁷ to 10²¹ per cm³ that give the coefficient the carriers' own sign, and leave the Fermi level within 0.5 eV of the gap.", "Doping only moves the Fermi level in the static crystal's bands, which is crude at 10²¹ per cm³. Phonon drag and polarons are left out, and whether the crystal can be so doped or so heated isn't calculated."], "caution": "Some of these results are doubtful; see the notes after them.", "structure": {"cell": {"a": 5.207, "c": 16.902}, "sites": [["Ba", "4e", 0, 0, 0.1854], ["Ca", "4c", 0, 0.5, 0], ["P", "4e", 0, 0, 0.3754], ["Se", "2a", 0, 0, 0]], "relaxed_in": "r²SCAN+rVV10", "starting_structure": "a guess, made by putting other elements into a structure that a learned potential had relaxed, and scaling its cell"}, "values": {"net_doping_per_cm3": [1e+18, 1e+19, 1e+20, 1e+21], "seebeck_coefficient_microvolt_per_K": {"300 K": [542, 344, 147, 40], "600 K": [614, 416, 222, 77], "900 K": [562, 472, 278, 113]}, "seebeck_coefficient_with_scattering_by_density_of_states_microvolt_per_K": {"300 K": [531, null, 130, -11], "600 K": [578, 379, 179, 2], "900 K": [253, 414, 221, 37]}, "seebeck_coefficient_by_axis_microvolt_per_K": {"a": {"300 K": [null, null, 166, 68], "600 K": [654, 457, 265, 116], "900 K": [474, 519, 327, 154]}, "c": {"300 K": [538, 339, 140, 12], "600 K": [596, 398, 201, 37], "900 K": [627, 442, 245, 67]}}, "conductivity_over_relaxation_time_1e18_per_ohm_m_s": {"300 K": [0.043, 0.43, 4.1, 26], "600 K": [0.036, 0.36, 3.4, 23], "900 K": [0.031, 0.28, 2.7, 19]}, "conductivity_over_relaxation_time_by_axis_1e18_per_ohm_m_s": {"a": {"300 K": [null, null, 1.6, 19], "600 K": [0.017, 0.17, 1.7, 17], "900 K": [0.02, 0.16, 1.6, 15]}, "c": {"300 K": [0.096, 0.96, 9.1, 39], "600 K": [0.075, 0.74, 7.0, 34], "900 K": [0.054, 0.52, 4.8, 27]}}, "undoped_seebeck_coefficient_microvolt_per_K": {"600 K": -237, "900 K": -199}, "undoped_seebeck_coefficient_with_scattering_by_density_of_states_microvolt_per_K": {"600 K": -713, "900 K": -492}, "undoped_seebeck_coefficient_by_axis_microvolt_per_K": {"a": {"600 K": -645, "900 K": -436}, "c": {"600 K": 751, "900 K": 548}}, "undoped_conductivity_over_relaxation_time_1e18_per_ohm_m_s": {"600 K": 0.0004, "900 K": 0.017}, "undoped_conductivity_over_relaxation_time_by_axis_1e18_per_ohm_m_s": {"a": {"600 K": 0.00043, "900 K": 0.019}, "c": {"600 K": 0.00035, "900 K": 0.012}}, "undoped_carriers_of_each_sign_per_cm3": {"600 K": 3900000000000000.0, "900 K": 2e+17}, "fermi_level_below_the_valence_band_top_eV": {"300 K": [-0.11, -0.05, 0.03, 0.22], "600 K": [-0.27, -0.15, -0.01, 0.19], "900 K": [-0.45, -0.27, -0.08, 0.15]}, "conductivity_mass_in_electron_masses": {"300 K": [0.66, 0.66, 0.69, 1.1], "600 K": [0.78, 0.78, 0.82, 1.2], "900 K": [1.0, 1.0, 1.1, 1.5]}, "seebeck_mass_in_electron_masses": {"300 K": [1.5, 1.4, 1.3, 1.3], "600 K": [1.3, 1.3, 1.2, 1.3], "900 K": [1.3, 1.3, 1.3, 1.4]}, "highest_power_factor_over_relaxation_time_1e10_W_per_m_K2_s": {"300 K": 9.1, "600 K": 18, "900 K": 27}, "doping_at_that_power_factor_per_cm3": {"300 K": 7e+19, "600 K": 2e+20, "900 K": 4e+20}, "seebeck_coefficient_at_that_power_factor_microvolt_per_K": {"300 K": 172, "600 K": 165, "900 K": 168}, "gap_of_these_bands_eV": 1.0}, "ground_state": {"method": "r²SCAN+rVV10", "program": "dft", "energy_above_hull_meV_per_atom": 349, "magnetic_order": "none"}, "notes_on_the_results": {"notes": ["The bands are r²SCAN's, corrected by a fit to HSE06's own levels at 44 k-points. Near the edges the fit misses a point that is left out of it by about 5 meV, on average.", "The bands have a gap of 1.00 eV, against a gap of 0.68 eV in r²SCAN with spin–orbit coupling.", "Within 0.3 eV of their top, the valence bands have maxima at a point near k = (0.08, 0.08, 0) (one valley), at the zone-boundary point k = (0, 0, 1) (one valley, 0.11 eV lower), at the zone-boundary point k = (0, 0, 1) (one valley, 0.20 eV lower), at a point near k = (0, 0, 0.19) (2 valleys, 0.22 eV lower) and further off at other points. Here k is in the reciprocal axes of the conventional cell. Valleys with a barrier of under 15 meV between them count as one. Where two bands cross, the interpolation can make the crossing look like a valley.", "The sums count the calculated bands' states within 1.2 eV of the band edges, with BoltzTraP2's limit on the Fermi function's argument (fd._FD_XMAX) set to 60. For the second set, our script finds the mean squared velocity at each energy in bins of 0.005 meV, on up to eight randomly shifted k-meshes.", "BoltzTraP2 interpolated the bands from 293 k-points that symmetry leaves distinct, and misses further points near the edges by about 1 meV. The crystal's lattice planes lie up to 8.5 Å apart, so each k-point near a band edge was put on a line of 12 across the zone, at right angles to those planes. As a check, the sums were repeated with lines of half as many, and with a Fourier series that is smoother from one line to the next, each time with other random shifts. That changes the given tables of Seebeck coefficients and conductivities by 5% or less, with a coefficient's size taken as at least 86 μV/K and at most 500. Any that it changes by over 5%, or doesn't give, is null, as is an axis's coefficient wherever its conductivity is. So is any mass or power factor that rests on one, or itself changes by over 10%, or whose best doping isn't settled.", "The undoped crystal's own electrons and holes change the coefficient by 10 μV/K or more up to 10¹⁸ per cm³ at 900 K, and the second set's often at heavier doping and lower temperature too. Those values hang on the gap, and on giving electrons and holes the same relaxation time.", "The undoped values hang on the gap, and the coefficient above all on the assumption that electrons and holes have the same relaxation time. At 600 K they hold only for a perfect crystal, since a real one's defects can outnumber so few carriers. At 300 K so few carriers cross the gap that they aren't given.", "The remaining notes are on the crystal's structure and ground state.", "At its size, the gap in r²SCAN+rVV10 is typically 20 to 40% too narrow, by our tests, and can be under half the real one."]}, "run_times": {"this_property": ["r²SCAN single point, 2 runs (7 atoms): 7 s (36 k-points) and 9 s (147 k-points) on 4 vCPUs (AMD EPYC).", "r²SCAN single point with band energies, 2 runs (7 atoms, 100 k-points): 10 s (bands at 13 k-points) and 14 s (bands at 61 k-points) on 4 vCPUs (AMD EPYC).", "r²SCAN+SOC single point with band energies, 3 runs (7 atoms, 100 k-points): from 10 s (bands at 51 k-points) to 15 s (bands at 64 k-points) on 16 vCPUs, summing to 38 s.", "r²SCAN+SOC single point with band energies, 3 runs (7 atoms, 100 k-points): from 18 s (bands at 4 k-points) to 24 s (bands at 8 k-points) on 4 vCPUs (Intel Xeon), summing to 62 s.", "Gaussian-process model of a hybrid's correction to the bands, 3 runs: 1 to 2 s each on 4 vCPUs (Intel Xeon), summing to 4 s.", "HSE06+SOC single point with band energies, 2 runs (7 atoms, 32 k-points, light settings): 98 s (bands at 16 k-points) and 3.0 min (bands at 20 k-points) on 16 vCPUs (Intel Xeon).", "r²SCAN+SOC single point with band energies (7 atoms, 100 k-points, bands at 185 k-points): 68 s on 16 vCPUs (Intel Xeon).", "BoltzTraP2, band interpolation and Boltzmann transport, 3 runs (7 atoms, 8 bands): from 14 s (232 irreducible k-points) to 18 s (293 irreducible k-points) on 4 vCPUs (AMD EPYC), summing to 49 s.", "BoltzTraP2, band interpolation and search for valleys (7 atoms, 8 bands, 114 irreducible k-points): 5 s on 4 vCPUs (AMD EPYC).", "Together these used 1.9 vCPU-hours."]}}